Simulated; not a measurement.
{"material": "P-3m1 Mg₃Sb₂(0001) on P2₁/m Zn₃Mo₂O₉(001)", "family": "junctions of semiconductors and insulators", "design": {"substrate": "Zn3Mo2O9", "film": "Mg3Sb2", "fit": 1}, "method": "One abrupt interface between two stoichiometric slabs in vacuum, at 0 K, with the film strained to the substrate. Indices are on the axes of each space group's standard setting. Each crystal was relaxed beforehand in r²SCAN+rVV10 in VASP. The learned potential PET-MAD ranked its faces and endings, and with D3 chose the arrangement, and but for magnetic metals and some other magnets set the film's thinning and inner displacements and each slab's far face, which DFT holds as they are. r²SCAN+rVV10 in our DFT code (PAW, 480 eV, dipole correction) relaxed up to 6 Å on each side of the interface, and the same atoms of each slab alone, for up to three pairs of endings. The values are those of the pair with the highest work of separation less the cost of its two cuts, which is the potential's less what the bare slabs gain in DFT. Band edges are those of the unstrained bulk crystals in HSE06, plus any spin–orbit shift from r²SCAN in VASP, lined up by the atoms' potentials in each slab's middle, and followed to the interface along any field there.", "check_against_measurements": {"summary": "The valence offsets were compared with published measurements on 103 pairs, whatever face was measured, and the conduction offsets on 40, many of them derived from measured gaps. They were 0.91 and 0.93 eV off (root mean square). Half of the valence offsets were within 0.38 eV, but 19 missed by over 1 eV, and the worst by 3.9 eV. Sorted afterwards, those with a face that is said to be made neutral by a partly filled plane, or with a warning of a field, did no better than predicting no change, and those with a gap of over 6 eV were about 1.2 eV off. The work and the dipole are unchecked. About a fifth of the library was added after this comparison: most of its magnets, ordered alloys and semimetals, every crystal of over 24 atoms, and those with Pr, Nd or a noble gas.", "properties": {"valence offset": {"bar": "missed, with a mean error in a change of 0.92 eV, against a bar of 0.35 and 1.76 for predicting no change", "least_change_taken_as_resolved": "0.95 eV"}, "conduction offset": {"bar": "missed, with a mean error in a change of 0.70 eV, against a bar of 0.35 and 1.42 for predicting no change", "least_change_taken_as_resolved": "0.95 eV"}}}, "warnings": ["Only those faces of Zn₃Mo₂O₉ that have small cells were tried, so it may have one of lower energy.", "Nothing tests how far the two crystals would react in time, or whether this interface could be grown. Other faces, endings or oxygen contents can give very different values."], "caution": "Some of these results are doubtful; see the notes after them.", "substrate": {"formula": "Zn3Mo2O9", "space_group": "P2_1/m", "lattice_lengths_A": [7.721, 7.091, 8.348], "face": "(001)", "cells_in_the_ending": 1, "outer_planes_before_relaxing": "O, Zn₂O₄ at 0.4 Å, Mo₂O at 0.9 Å, O₂ at 2.4 Å", "on_the_relaxed_bare_face": "each element's outermost atom lies at a depth of 0.0 Å for O, 0.5 Å for Zn and 0.8 Å for Mo", "hse06_gap_eV": 4.4, "r2scan_rvv10_gap_without_spin_orbit_coupling_eV": 3.17, "spin_orbit_coupling_included": true, "bare_ionisation_energy_eV": 7.6, "bare_electron_affinity_eV": 3.19}, "film": {"formula": "Mg3Sb2", "space_group": "P-3m1", "lattice_lengths_A": [4.559, 4.559, 7.203], "face": "(0001)", "cells_in_the_ending": 1, "outer_planes_before_relaxing": "Mg, Sb at 1.0 Å, Mg at 2.6 Å", "on_the_relaxed_bare_face": "each element's outermost atom lies at a depth of 0.0 Å for Mg and 0.7 Å for Sb", "note": "The lattice lengths are the unstrained crystal's, and the bare levels the strained film's.", "hse06_gap_eV": 0.52, "r2scan_rvv10_gap_without_spin_orbit_coupling_eV": 0.54, "spin_orbit_coupling_included": true, "bare_ionisation_energy_eV": 4.14, "bare_electron_affinity_eV": 3.63}, "fit": "6 cells of Mg₃Sb₂(0001) on 2 of Zn₃Mo₂O₉(001), with [1-100] along [100], in 109.5 Å² and 288 atoms; the film is strained by +3.7% and −2.2% in the plane and −0.3% along its normal", "values": {"valence_offset_eV": 3.83, "conduction_offset_eV": -0.06, "work_of_separation_J_per_m2": 1.15, "shortest_distance_across_A": 1.98, "interface_dipole_eV": 0.37, "alignment": "between types I and II, as the two conduction edges are nearly level"}, "standard_errors": {}, "definitions": {"valence_offset_eV": "The film's valence edge less the substrate's.", "conduction_offset_eV": "The film's conduction edge less the substrate's.", "work_of_separation_J_per_m2": "The energy to part the interface into two relaxed slabs, with the film still strained.", "shortest_distance_across_A": "The shortest distance between an atom of the substrate and one of the film.", "interface_dipole_eV": "How far joining raises the film's levels against the substrate's, from where a common vacuum level puts them."}, "search": ["the learned potential PET-MAD, with D3's dispersion, relaxed 48 placings of 3 pairs of endings, and has a work of separation of 1.20 J/m² for this one", "Zn₃Mo₂O₉ ends, before relaxing and in one cell of its face, in O, Zn₂O₄ at 0.4 Å, Mo₂O at 0.9 Å, O₂ at 2.4 Å", "Mg₃Sb₂ ends, before relaxing and in one cell of its face, in Mg, Sb at 1.0 Å, Mg at 2.6 Å"], "other_endings": ["in the same DFT with Zn₃Mo₂O₉ ending in Zn₂O₂, O at 1.2 Å, Zn₂O₄ at 1.6 Å, Mo₂O at 2.1 Å, which ranks 0.21 J/m² behind: valence offset +3.79 eV, conduction offset −0.10 eV, dipole +0.63 eV and work of separation 0.93 J/m², with a bare ionisation energy of 7.30 eV for Zn₃Mo₂O₉ and Mg–O nearest across (its joined cell's furthest atom, of Mg, moved 2.25 Å; less sure, for a rearranged joined cell, a rearranged bare slab and the start of a reaction or of mixing)", "in the same DFT with Zn₃Mo₂O₉ ending in O₂, Mo₂O at 1.9 Å, Zn₂O₄ at 2.4 Å, O at 2.8 Å (the cut goes through a plane of O₃, and leaves it partly filled, with O₂), which ranks 0.59 J/m² behind: valence offset +4.14 eV, conduction offset +0.26 eV, dipole −0.63 eV and work of separation 0.52 J/m², with a bare ionisation energy of 8.92 eV for Zn₃Mo₂O₉ and Mg–O nearest across (its joined cell's furthest atom, of Mg, moved 1.75 Å; less sure, for a field in a slab, charge in r²SCAN's own bands, a rearranged joined cell and a rearranged bare slab)"], "bonding": "shortest distance across 1.98 Å (Mg–O, the film's atom first); contacts within 1.17 times their covalent radii and 0.7 Å of both atoms' shortest: Mg–O 7.3 per nm² at 1.98–2.10 Å, Sb–Zn 2.7 per nm² at 2.59–2.67 Å", "structure": {"cell_A": [[0.0, 7.721, 0.0], [-14.182, 0.0, 0.0], [0.0, 0.0, 64.0]], "symbols": "O Zn Zn O O O O Zn O O Zn O Mo Mo O O O O Mo Mo O Zn O O Zn O O O O Zn Zn O O O O Zn O O Zn O Mo Mo O O O O Mo Mo O Zn O O Zn O O O O Zn Zn O O O O Zn O O Zn O Mo Mo O O O O Mo Mo O Zn O O Zn O O O O Zn Zn O O O O Zn O O Zn O Mo Mo O O O O Mo Mo O Zn O O Zn O O O O Zn Zn O O O O Zn O O Zn O Mo Mo O O O O Mo Mo O Zn O O Zn O O O O Zn Zn O O O O Zn O O Zn O Mo Mo O O O O Mo Mo O Zn O O Zn O O O Mg Sb Mg Sb Mg Mg Sb Mg Sb Mg Mg Sb Mg Sb Mg Mg Sb Mg Sb Mg Mg Sb Mg Sb Mg Mg Sb Mg Sb Mg Mg Sb Mg Sb Mg Mg Sb Mg Sb Mg Mg Sb Mg Sb Mg Mg Sb Mg Sb Mg Mg Sb Mg Sb Mg Mg Sb Mg Sb Mg Mg Sb Mg Sb Mg Mg Sb Mg Sb Mg Mg Sb Mg Sb Mg Mg Sb Mg Sb Mg Mg Sb Mg Sb Mg Mg Sb Mg Sb Mg Mg Sb Mg Sb Mg Mg Sb Mg Sb Mg Mg Sb Mg Sb Mg Mg Sb Mg Sb Mg Mg Sb Mg Sb Mg Mg Sb Mg Sb Mg", "substrate_atoms": 168, "positions_from_the_learned_potential_A": [[-1.77, 3.38, 7.48], [-3.55, 3.96, 7.63], [-7.09, 3.96, 7.63], [-5.32, 4.56, 7.55], [-1.78, 0.16, 8.6], [-6.76, 2.29, 8.91], [-3.88, 2.29, 8.91], [-1.77, 2.07, 8.91], [-0.33, 5.46, 9.11], [-3.22, 5.46, 9.12], [-5.32, 5.65, 9.15], [-5.32, 7.57, 9.31], [-1.78, 6.41, 9.55], [-5.32, 1.56, 9.65], [-1.77, 2.2, 10.87], [-5.32, 5.05, 11.03], [-1.77, 6.8, 11.26], [-5.32, 1.8, 11.38], [-1.77, 2.43, 12.61], [-5.32, 5.43, 12.74], [-1.77, 4.16, 12.9], [-1.77, 6.09, 13.08], [-6.75, 6.39, 13.18], [-3.89, 6.39, 13.18], [-5.32, 1.99, 13.31], [-0.34, 1.67, 13.35], [-3.2, 1.67, 13.35], [-5.32, 3.92, 13.65], [-1.77, 7.02, 14.79], [-3.55, 0.07, 14.83], [-7.09, 0.07, 14.83], [-5.32, 0.83, 14.88], [-1.77, 3.94, 16.01], [-6.75, 6.18, 16.31], [-3.89, 6.18, 16.31], [-1.77, 5.86, 16.35], [-0.34, 1.47, 16.48], [-3.21, 1.47, 16.48], [-5.32, 1.77, 16.59], [-5.32, 3.69, 16.76], [-1.77, 2.43, 16.92], [-5.32, 5.43, 17.06], [-1.77, 6.0, 18.29], [-5.32, 1.16, 18.44], [-1.77, 2.8, 18.64], [-5.32, 5.68, 18.79], [-1.77, 6.25, 20.03], [-5.32, 1.53, 20.16], [-1.77, 0.27, 20.32], [-1.77, 2.19, 20.49], [-6.75, 2.49, 20.6], [-3.89, 2.49, 20.6], [-5.32, 5.82, 20.73], [-0.34, 5.5, 20.77], [-3.2, 5.5, 20.77], [-5.32, 0.02, 21.07], [-1.77, 3.13, 22.2], [-3.55, 3.89, 22.25], [-7.09, 3.89, 22.25], [-5.32, 4.66, 22.3], [-1.77, 0.04, 23.43], [-6.78, 2.25, 24.01], [-3.91, 2.27, 23.79], [-1.82, 1.95, 23.71], [-0.35, 5.3, 23.93], [-3.21, 5.34, 23.93], [-5.31, 5.72, 23.87], [-5.31, 7.56, 24.41], [-1.77, 6.27, 24.38], [-5.28, 1.58, 24.68], [-1.75, 1.98, 25.69], [-5.49, 4.5, 25.42], [-1.79, 6.6, 26.12], [-5.06, 1.81, 26.43], [-1.31, 2.3, 27.35], [-5.2, 4.87, 27.1], [-0.74, 3.95, 27.45], [-1.81, 5.69, 27.87], [-5.72, 6.53, 27.42], [-3.5, 4.65, 27.44], [-5.57, 1.79, 28.27], [-14.17, 1.17, 27.96], [-2.69, 2.13, 28.44], [-6.22, 3.81, 28.15], [-8.87, 3.38, 7.48], [-10.64, 3.96, 7.63], [-0.0, 3.96, 7.63], [-12.41, 4.56, 7.55], [-8.87, 0.16, 8.6], [-13.85, 2.29, 8.91], [-10.97, 2.29, 8.91], [-8.87, 2.07, 8.91], [-7.42, 5.46, 9.11], [-10.31, 5.46, 9.12], [-12.41, 5.65, 9.15], [-12.41, 7.57, 9.31], [-8.87, 6.41, 9.55], [-12.41, 1.56, 9.65], [-8.86, 2.2, 10.87], [-12.41, 5.05, 11.03], [-8.86, 6.8, 11.26], [-12.41, 1.8, 11.38], [-8.86, 2.43, 12.61], [-12.41, 5.43, 12.74], [-8.86, 4.16, 12.9], [-8.86, 6.09, 13.08], [-13.84, 6.39, 13.18], [-10.98, 6.39, 13.18], [-12.41, 1.99, 13.31], [-7.43, 1.67, 13.35], [-10.3, 1.67, 13.35], [-12.41, 3.92, 13.65], [-8.86, 7.02, 14.79], [-10.64, 0.07, 14.83], [0.0, 0.07, 14.83], [-12.41, 0.83, 14.88], [-8.86, 3.94, 16.01], [-13.84, 6.18, 16.31], [-10.98, 6.18, 16.31], [-8.86, 5.86, 16.35], [-7.43, 1.47, 16.48], [-10.3, 1.47, 16.48], [-12.41, 1.77, 16.59], [-12.41, 3.69, 16.76], [-8.86, 2.43, 16.92], [-12.41, 5.43, 17.06], [-8.86, 6.0, 18.29], [-12.41, 1.16, 18.44], [-8.86, 2.8, 18.64], [-12.41, 5.68, 18.79], [-8.86, 6.25, 20.03], [-12.41, 1.53, 20.16], [-8.86, 0.27, 20.32], [-8.86, 2.19, 20.49], [-13.84, 2.49, 20.6], [-10.98, 2.49, 20.6], [-12.41, 5.82, 20.73], [-7.43, 5.5, 20.77], [-10.3, 5.5, 20.77], [-12.41, 0.02, 21.07], [-8.86, 3.13, 22.2], [-10.64, 3.89, 22.25], [0.0, 3.89, 22.25], [-12.41, 4.66, 22.3], [-8.86, 0.04, 23.43], [-13.88, 2.16, 23.52], [-11.0, 2.14, 23.46], [-8.84, 1.94, 23.7], [-7.47, 5.36, 23.83], [-10.3, 5.36, 24.1], [-12.41, 5.58, 23.99], [-12.44, 7.47, 24.36], [-8.83, 6.3, 24.42], [-12.43, 1.51, 24.28], [-9.21, 2.22, 25.62], [-12.53, 4.95, 25.88], [-8.56, 6.68, 26.15], [-12.41, 2.15, 25.91], [-9.09, 2.0, 27.33], [-12.47, 5.22, 27.59], [-8.98, 3.58, 28.05], [-7.64, 6.83, 27.89], [-13.85, 6.26, 28.07], [-11.02, 6.13, 27.89], [-12.33, 1.79, 27.76], [-7.56, 1.16, 27.77], [-10.55, 1.04, 27.94], [-12.27, 3.61, 28.48], [-7.36, 5.2, 56.52], [-5.0, 6.41, 55.89], [-4.97, 4.05, 54.12], [-7.34, 5.4, 52.55], [-4.98, 6.63, 51.55], [-7.34, 5.41, 49.63], [-4.98, 6.64, 48.64], [-4.98, 4.09, 47.0], [-7.34, 5.41, 45.37], [-4.98, 6.63, 44.37], [-7.34, 5.41, 42.45], [-4.98, 6.64, 41.46], [-4.98, 4.09, 39.82], [-7.34, 5.41, 38.19], [-4.98, 6.63, 37.2], [-7.34, 5.41, 35.27], [-4.95, 6.61, 34.11], [-5.01, 3.91, 33.05], [-7.85, 6.28, 30.45], [-5.12, 6.97, 31.09], [-12.09, 5.2, 56.52], [-9.73, 6.41, 55.89], [-9.7, 4.05, 54.12], [-12.07, 5.4, 52.55], [-9.71, 6.63, 51.55], [-12.07, 5.41, 49.63], [-9.71, 6.64, 48.64], [-9.71, 4.09, 47.0], [-12.07, 5.41, 45.37], [-9.71, 6.63, 44.37], [-12.07, 5.41, 42.45], [-9.71, 6.64, 41.46], [-9.71, 4.09, 39.82], [-12.07, 5.41, 38.19], [-9.71, 6.63, 37.2], [-12.07, 5.41, 35.27], [-9.65, 6.66, 34.32], [-9.87, 4.84, 32.13], [-12.29, 6.17, 31.19], [-10.39, 7.33, 29.41], [-9.72, 1.34, 56.52], [-7.36, 2.55, 55.89], [-7.33, 0.19, 54.12], [-9.71, 1.54, 52.55], [-7.34, 2.77, 51.55], [-9.71, 1.55, 49.63], [-7.35, 2.77, 48.64], [-7.34, 0.23, 47.0], [-9.71, 1.54, 45.37], [-7.34, 2.77, 44.37], [-9.71, 1.55, 42.45], [-7.35, 2.77, 41.46], [-7.34, 0.23, 39.82], [-9.71, 1.54, 38.19], [-7.34, 2.77, 37.2], [-9.71, 1.55, 35.27], [-7.31, 2.77, 34.36], [-7.86, 0.74, 32.4], [-9.82, 2.2, 31.1], [-7.64, 3.66, 29.64], [-2.63, 5.2, 56.52], [-0.27, 6.41, 55.89], [-0.24, 4.05, 54.12], [-2.62, 5.4, 52.55], [-0.25, 6.63, 51.55], [-2.62, 5.41, 49.63], [-0.25, 6.64, 48.64], [-0.25, 4.09, 47.0], [-2.62, 5.41, 45.37], [-0.25, 6.63, 44.37], [-2.62, 5.41, 42.45], [-0.25, 6.64, 41.46], [-0.25, 4.09, 39.82], [-2.62, 5.41, 38.19], [-0.25, 6.63, 37.2], [-2.62, 5.41, 35.27], [-0.28, 6.62, 34.38], [-0.49, 4.79, 32.17], [-2.53, 6.01, 30.46], [-0.07, 7.55, 29.55], [-0.27, 1.34, 56.52], [-12.09, 2.55, 55.89], [-12.06, 0.19, 54.12], [-0.25, 1.54, 52.55], [-12.07, 2.77, 51.55], [-0.25, 1.55, 49.63], [-12.07, 2.77, 48.64], [-12.07, 0.23, 47.0], [-0.25, 1.54, 45.37], [-12.07, 2.77, 44.37], [-0.25, 1.55, 42.45], [-12.07, 2.77, 41.46], [-12.07, 0.23, 39.82], [-0.25, 1.54, 38.19], [-12.07, 2.77, 37.2], [-0.25, 1.55, 35.27], [-12.07, 2.81, 34.44], [-11.97, 0.85, 32.5], [-0.3, 2.1, 31.3], [-12.19, 3.46, 30.45], [-5.0, 1.34, 56.52], [-2.63, 2.55, 55.89], [-2.61, 0.19, 54.12], [-4.98, 1.54, 52.55], [-2.62, 2.77, 51.55], [-4.98, 1.55, 49.63], [-2.62, 2.77, 48.64], [-2.62, 0.23, 47.0], [-4.98, 1.54, 45.37], [-2.62, 2.77, 44.37], [-4.98, 1.55, 42.45], [-2.62, 2.77, 41.46], [-2.62, 0.23, 39.82], [-4.98, 1.54, 38.19], [-2.62, 2.77, 37.2], [-4.98, 1.55, 35.27], [-2.66, 2.75, 34.29], [-2.1, 0.33, 32.66], [-5.44, 2.01, 30.85], [-2.82, 3.01, 30.25]], "relaxed_positions_A": [[-1.77, 3.38, 7.48], [-3.55, 3.96, 7.63], [-7.09, 3.96, 7.63], [-5.32, 4.56, 7.55], [-1.78, 0.16, 8.6], [-6.76, 2.29, 8.91], [-3.88, 2.29, 8.91], [-1.77, 2.07, 8.91], [-0.33, 5.46, 9.11], [-3.22, 5.46, 9.12], [-5.32, 5.65, 9.15], [-5.32, 7.57, 9.31], [-1.78, 6.41, 9.55], [-5.32, 1.56, 9.65], [-1.77, 2.2, 10.87], [-5.32, 5.05, 11.03], [-1.77, 6.8, 11.26], [-5.32, 1.8, 11.38], [-1.77, 2.43, 12.61], [-5.32, 5.43, 12.74], [-1.77, 4.16, 12.9], [-1.77, 6.09, 13.08], [-6.75, 6.39, 13.18], [-3.89, 6.39, 13.18], [-5.32, 1.99, 13.31], [-0.34, 1.67, 13.35], [-3.2, 1.67, 13.35], [-5.32, 3.92, 13.65], [-1.77, 7.02, 14.79], [-3.55, 0.07, 14.83], [-7.09, 0.07, 14.83], [-5.32, 0.83, 14.88], [-1.77, 3.94, 16.01], [-6.75, 6.18, 16.31], [-3.89, 6.18, 16.31], [-1.77, 5.86, 16.35], [-0.34, 1.47, 16.48], [-3.21, 1.47, 16.48], [-5.32, 1.77, 16.59], [-5.32, 3.69, 16.76], [-1.77, 2.43, 16.92], [-5.32, 5.43, 17.06], [-1.77, 6.0, 18.29], [-5.32, 1.16, 18.44], [-1.77, 2.8, 18.64], [-5.32, 5.68, 18.79], [-1.77, 6.25, 20.03], [-5.32, 1.53, 20.16], [-1.77, 0.27, 20.32], [-1.77, 2.19, 20.49], [-6.75, 2.49, 20.6], [-3.89, 2.49, 20.6], [-5.32, 5.82, 20.73], [-0.34, 5.5, 20.77], [-3.2, 5.5, 20.77], [-5.32, 0.02, 21.07], [-1.77, 3.13, 22.2], [-3.55, 3.89, 22.25], [-7.09, 3.89, 22.25], [-5.32, 4.66, 22.3], [-1.77, 0.04, 23.43], [-6.78, 2.25, 23.93], [-3.92, 2.28, 23.74], [-1.82, 1.95, 23.73], [-0.36, 5.28, 23.9], [-3.21, 5.34, 23.89], [-5.31, 5.7, 23.91], [-5.3, 7.57, 24.34], [-1.77, 6.26, 24.36], [-5.28, 1.58, 24.63], [-1.8, 1.96, 25.67], [-5.49, 4.44, 25.39], [-1.8, 6.58, 26.09], [-5.09, 1.79, 26.38], [-1.34, 2.3, 27.33], [-5.23, 4.87, 27.08], [-0.77, 3.95, 27.41], [-1.8, 5.69, 27.89], [-5.75, 6.53, 27.35], [-3.52, 4.68, 27.43], [-5.55, 1.79, 28.27], [-14.2, 1.19, 27.93], [-2.72, 2.13, 28.4], [-6.22, 3.81, 28.13], [-8.87, 3.38, 7.48], [-10.64, 3.96, 7.63], [-0.0, 3.96, 7.63], [-12.41, 4.56, 7.55], [-8.87, 0.16, 8.6], [-13.85, 2.29, 8.91], [-10.97, 2.29, 8.91], [-8.87, 2.07, 8.91], [-7.42, 5.46, 9.11], [-10.31, 5.46, 9.12], [-12.41, 5.65, 9.15], [-12.41, 7.57, 9.31], [-8.87, 6.41, 9.55], [-12.41, 1.56, 9.65], [-8.86, 2.2, 10.87], [-12.41, 5.05, 11.03], [-8.86, 6.8, 11.26], [-12.41, 1.8, 11.38], [-8.86, 2.43, 12.61], [-12.41, 5.43, 12.74], [-8.86, 4.16, 12.9], [-8.86, 6.09, 13.08], [-13.84, 6.39, 13.18], [-10.98, 6.39, 13.18], [-12.41, 1.99, 13.31], [-7.43, 1.67, 13.35], [-10.3, 1.67, 13.35], [-12.41, 3.92, 13.65], [-8.86, 7.02, 14.79], [-10.64, 0.07, 14.83], [0.0, 0.07, 14.83], [-12.41, 0.83, 14.88], [-8.86, 3.94, 16.01], [-13.84, 6.18, 16.31], [-10.98, 6.18, 16.31], [-8.86, 5.86, 16.35], [-7.43, 1.47, 16.48], [-10.3, 1.47, 16.48], [-12.41, 1.77, 16.59], [-12.41, 3.69, 16.76], [-8.86, 2.43, 16.92], [-12.41, 5.43, 17.06], [-8.86, 6.0, 18.29], [-12.41, 1.16, 18.44], [-8.86, 2.8, 18.64], [-12.41, 5.68, 18.79], [-8.86, 6.25, 20.03], [-12.41, 1.53, 20.16], [-8.86, 0.27, 20.32], [-8.86, 2.19, 20.49], [-13.84, 2.49, 20.6], [-10.98, 2.49, 20.6], [-12.41, 5.82, 20.73], [-7.43, 5.5, 20.77], [-10.3, 5.5, 20.77], [-12.41, 0.02, 21.07], [-8.86, 3.13, 22.2], [-10.64, 3.89, 22.25], [0.0, 3.89, 22.25], [-12.41, 4.66, 22.3], [-8.86, 0.04, 23.43], [-13.89, 2.19, 23.54], [-11.02, 2.15, 23.44], [-8.84, 1.94, 23.71], [-7.46, 5.34, 23.78], [-10.29, 5.32, 24.04], [-12.41, 5.55, 24.03], [-12.46, 7.46, 24.26], [-8.82, 6.28, 24.39], [-12.43, 1.5, 24.27], [-9.22, 2.26, 25.58], [-12.51, 4.92, 25.88], [-8.56, 6.63, 26.11], [-12.38, 2.06, 25.93], [-9.08, 2.03, 27.31], [-12.45, 5.25, 27.59], [-8.97, 3.59, 28.05], [-7.65, 6.84, 27.9], [-13.85, 6.27, 28.04], [-11.01, 6.17, 27.87], [-12.35, 1.81, 27.83], [-7.56, 1.16, 27.7], [-10.53, 1.09, 27.91], [-12.28, 3.65, 28.48], [-7.34, 5.23, 56.58], [-4.98, 6.44, 55.94], [-4.95, 4.08, 54.17], [-7.32, 5.43, 52.6], [-4.96, 6.65, 51.6], [-7.32, 5.44, 49.68], [-4.96, 6.66, 48.69], [-4.96, 4.12, 47.05], [-7.32, 5.43, 45.42], [-4.96, 6.65, 44.43], [-7.32, 5.44, 42.5], [-4.96, 6.66, 41.51], [-4.96, 4.12, 39.88], [-7.32, 5.43, 38.24], [-4.96, 6.65, 37.25], [-7.32, 5.44, 35.32], [-4.92, 6.64, 34.14], [-4.99, 3.92, 33.12], [-7.83, 6.28, 30.44], [-5.12, 6.99, 31.15], [-12.07, 5.23, 56.58], [-9.7, 6.44, 55.94], [-9.68, 4.08, 54.17], [-12.05, 5.43, 52.6], [-9.69, 6.65, 51.6], [-12.05, 5.44, 49.68], [-9.69, 6.66, 48.69], [-9.69, 4.12, 47.05], [-12.05, 5.43, 45.42], [-9.69, 6.65, 44.43], [-12.05, 5.44, 42.5], [-9.69, 6.66, 41.51], [-9.69, 4.12, 39.88], [-12.05, 5.43, 38.24], [-9.69, 6.65, 37.25], [-12.05, 5.44, 35.32], [-9.64, 6.68, 34.35], [-9.9, 4.86, 32.16], [-12.29, 6.19, 31.14], [-10.39, 7.38, 29.41], [-9.7, 1.37, 56.58], [-7.34, 2.58, 55.94], [-7.31, 0.22, 54.17], [-9.69, 1.57, 52.6], [-7.32, 2.79, 51.6], [-9.69, 1.58, 49.68], [-7.32, 2.8, 48.69], [-7.32, 0.26, 47.05], [-9.69, 1.57, 45.42], [-7.32, 2.79, 44.43], [-9.69, 1.58, 42.5], [-7.32, 2.8, 41.51], [-7.32, 0.26, 39.88], [-9.69, 1.57, 38.24], [-7.32, 2.79, 37.25], [-9.69, 1.58, 35.32], [-7.3, 2.8, 34.38], [-7.96, 0.71, 32.48], [-9.84, 2.2, 31.05], [-7.63, 3.61, 29.66], [-2.61, 5.23, 56.58], [-0.25, 6.44, 55.94], [-0.22, 4.08, 54.17], [-2.6, 5.43, 52.6], [-0.23, 6.65, 51.6], [-2.6, 5.44, 49.68], [-0.23, 6.66, 48.69], [-0.23, 4.12, 47.05], [-2.6, 5.43, 45.42], [-0.23, 6.65, 44.43], [-2.6, 5.44, 42.5], [-0.23, 6.66, 41.51], [-0.23, 4.12, 39.88], [-2.6, 5.43, 38.24], [-0.23, 6.65, 37.25], [-2.6, 5.44, 35.32], [-0.25, 6.64, 34.42], [-0.49, 4.82, 32.2], [-2.54, 6.01, 30.44], [-0.1, 7.56, 29.53], [-0.25, 1.37, 56.58], [-12.07, 2.58, 55.94], [-12.04, 0.22, 54.17], [-0.23, 1.57, 52.6], [-12.05, 2.79, 51.6], [-0.23, 1.58, 49.68], [-12.05, 2.8, 48.69], [-12.05, 0.26, 47.05], [-0.23, 1.57, 45.42], [-12.05, 2.79, 44.43], [-0.23, 1.58, 42.5], [-12.05, 2.8, 41.51], [-12.05, 0.26, 39.88], [-0.23, 1.57, 38.24], [-12.05, 2.79, 37.25], [-0.23, 1.58, 35.32], [-12.05, 2.85, 34.47], [-11.99, 0.83, 32.57], [-0.31, 2.1, 31.25], [-12.21, 3.49, 30.45], [-4.98, 1.37, 56.58], [-2.61, 2.58, 55.94], [-2.59, 0.22, 54.17], [-4.96, 1.57, 52.6], [-2.6, 2.79, 51.6], [-4.96, 1.58, 49.68], [-2.6, 2.8, 48.69], [-2.6, 0.26, 47.05], [-4.96, 1.57, 45.42], [-2.6, 2.79, 44.43], [-4.96, 1.58, 42.5], [-2.6, 2.8, 41.51], [-2.6, 0.26, 39.88], [-4.96, 1.57, 38.24], [-2.6, 2.79, 37.25], [-4.96, 1.58, 35.32], [-2.64, 2.79, 34.32], [-2.05, 0.35, 32.72], [-5.4, 2.03, 30.85], [-2.8, 3.05, 30.21]], "largest_force_eV_per_A": 0.053}, "notes_on_the_results": {"warnings": ["The joined cell has rearranged, moving an atom of O in Zn₃Mo₂O₉ by 1.8 Å and an atom of Mg in Mg₃Sb₂ by 1.2 Å, and another search could end elsewhere.", "The crystals have begun to react or mix, and the values include that. These atoms have lost at least half of their shortest bonds to their own crystal, and are bonded to the other: 1 O of Zn₃Mo₂O₉ (from Zn to Mg).", "Alone, the slab of Mg₃Sb₂ has rearranged, moving an atom of Mg by 1.4 Å. Its bare levels are that slab's, and the work is measured against it."]}, "run_times": ["structure search with the learned potential PET-MAD and D3 (288 atoms): 1,488 s on 16 vCPUs (AMD EPYC).", "r²SCAN+rVV10 potentials and edges of a bulk crystal in our DFT code, 2 runs (5 to 28 atoms): 9 s each on 16 vCPUs (AMD EPYC).", "HSE06 band edges of a bulk crystal in our DFT code (28 atoms): 12 s on 60 vCPUs (AMD EPYC).", "HSE06 band edges of a bulk crystal in our DFT code (5 atoms): 8 s on 16 vCPUs (AMD EPYC).", "r²SCAN+rVV10 relaxation of a slab in our DFT code, 7 runs (120 to 288 atoms): 125 to 3,650 s each on 16 vCPUs (AMD EPYC).", "r²SCAN+rVV10 single point of a slab in our DFT code, 3 runs (288 atoms): 397 to 586 s each on 60 vCPUs (Intel Xeon).", "r²SCAN+rVV10 single point of a slab in our DFT code, 4 runs (120 to 168 atoms): 116 to 545 s each on 16 vCPUs (AMD EPYC, Intel Xeon)."]}